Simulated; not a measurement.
{"formula": "Hf2AgGa3", "space_group": "Cm", "property": "Bader charges", "method": {"name": "r²SCAN, with Bader's analysis of the density", "program": "our DFT code", "known_error": "In our tests on over 100 crystals, our DFT code's and VASP's mean charges of an element differed by 0.01 e in the median, and by about 0.3 e at most, in perchlorates, where our DFT code's match a calculation with all the electrons."}, "notes": ["Sites are numbered by element in the order of the structure's list, and are given only where an element's atoms differ by 0.05 e or more.", "A Bader charge is not an oxidation state: in a salt it's usually smaller, and in an alloy it also counts how the atoms share the space.", "Our own script averages the atoms' charges, and gives any maximum of the density on a bond between two like atoms of a non-metal or metalloid to those atoms.", "Electrons between the atoms, as in an electride, count as an atom's unless the density has a maximum there.", "The values leave out spin–orbit coupling."], "values": {"mean_charges_e": {"Hf": 1.39, "Ag": -0.89, "Ga": -0.63}, "charges_of_unlike_sites_e": {"Ga1": -0.74, "Ga2": -0.52, "Ga3": -0.63}, "mean_basin_volumes_Å3": {"Hf": 15.8, "Ag": 19.7, "Ga": 17.8}}, "structure": {"cell": {"a": 9.975, "b": 4.142, "c": 6.551, "beta": 129.29}, "sites": [["Hf", "2a", 0, 0, 0], ["Hf", "2a", 0.1066, 0, 0.6173], ["Ag", "2a", 0.3889, 0, 0.2133], ["Ga", "2a", 0.3926, 0, 0.6208], ["Ga", "2a", 0.7079, 0, 0.4179], ["Ga", "2a", 0.71, 0, -0.0004]], "relaxed_in": "r²SCAN", "starting_structure": "a guess, made by putting other elements into another crystal's structure, and relaxing or resizing it with learned potentials"}, "ground_state": {"method": "r²SCAN", "program": "our DFT code", "energy_above_hull_meV_per_atom": 95, "magnetic_order": "none"}, "run_times": {"this_property": ["Our DFT code, r²SCAN single point with Bader charges (6 atoms, 864 k-points): 97 s on 4 vCPUs (Intel Xeon)."]}}